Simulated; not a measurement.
{"material": "Fm-3m LuN(100) on Pna2₁ ZnGeN₂(010)", "family": "junctions of semiconductors and insulators", "design": {"substrate": "ZnGeN2", "film": "LuN", "fit": 1}, "method": "One abrupt interface between two stoichiometric slabs in vacuum, at 0 K, with the film strained to the substrate. Indices are on the axes of each space group's standard setting. Each crystal was relaxed beforehand in r²SCAN+rVV10 in VASP. The learned potential PET-MAD ranked its faces and endings, and with D3 chose the arrangement, and but for magnetic metals and some other magnets set the film's thinning and inner displacements and each slab's far face, which DFT holds as they are. r²SCAN+rVV10 in our DFT code (PAW, 480 eV, dipole correction) relaxed up to 6 Å on each side of the interface, and the same atoms of each slab alone, for up to three pairs of endings. The values are those of the pair with the highest work of separation less the cost of its two cuts, which is the potential's less what the bare slabs gain in DFT. Band edges are those of the unstrained bulk crystals in HSE06, plus any spin–orbit shift from r²SCAN in VASP, lined up by the atoms' potentials in each slab's middle, and followed to the interface along any field there.", "check_against_measurements": {"summary": "The valence offsets were compared with published measurements on 103 pairs, whatever face was measured, and the conduction offsets on 40, many of them derived from measured gaps. They were 0.91 and 0.93 eV off (root mean square). Half of the valence offsets were within 0.38 eV, but 19 missed by over 1 eV, and the worst by 3.9 eV. Sorted afterwards, those with a face that is said to be made neutral by a partly filled plane, or with a warning of a field, did no better than predicting no change, and those with a gap of over 6 eV were about 1.2 eV off. The work and the dipole are unchecked. About a fifth of the library was added after this comparison: most of its magnets, ordered alloys and semimetals, every crystal of over 24 atoms, and those with Pr, Nd or a noble gas.", "properties": {"valence offset": {"bar": "missed, with a mean error in a change of 0.92 eV, against a bar of 0.35 and 1.76 for predicting no change", "least_change_taken_as_resolved": "0.95 eV"}, "conduction offset": {"bar": "missed, with a mean error in a change of 0.70 eV, against a bar of 0.35 and 1.42 for predicting no change", "least_change_taken_as_resolved": "0.95 eV"}}}, "known_limit": "Where our DFT code holds a lanthanide's 4f shell in the core, it uses pslibrary's PAW files with an added f projector. That projector was set by agreement with VASP, so a repeat in VASP isn't wholly independent.", "warnings": ["The 4f electrons of Lu are held in the core, as for a trivalent atom, by pslibrary's PAW files with an added f projector that was set by agreement with VASP.", "Nothing tests how far the two crystals would react in time, or whether this interface could be grown. Other faces, endings or oxygen contents can give very different values."], "substrate": {"formula": "ZnGeN2", "space_group": "Pna2_1", "lattice_lengths_A": [5.439, 6.42, 5.182], "face": "(010)", "cells_in_the_ending": 1, "outer_planes_before_relaxing": "ZnGeN₂, ZnGeN₂ at 1.7 Å", "on_the_relaxed_bare_face": "each element's outermost atom lies at a depth of 0.0 Å for N, 0.3 Å for Zn and 0.4 Å for Ge", "hse06_gap_eV": 3.26, "r2scan_rvv10_gap_without_spin_orbit_coupling_eV": 2.27, "spin_orbit_coupling_included": true, "bare_ionisation_energy_eV": 6.96, "bare_electron_affinity_eV": 3.7}, "film": {"formula": "LuN", "space_group": "Fm-3m", "lattice_lengths_A": [4.716, 4.716, 4.716], "face": "(100)", "cells_in_the_ending": 1, "outer_planes_before_relaxing": "LuN, LuN at 2.4 Å", "on_the_relaxed_bare_face": "each element's outermost atom lies at a depth of 0.0 Å for Lu and 0.0 Å for N", "note": "The lattice lengths are the unstrained crystal's, and the bare levels the strained film's.", "hse06_gap_eV": 1.06, "r2scan_rvv10_gap_without_spin_orbit_coupling_eV": 0.58, "spin_orbit_coupling_included": true, "bare_ionisation_energy_eV": 4.1, "bare_electron_affinity_eV": 3.03}, "fit": "5 cells of LuN(100) on 2 of ZnGeN₂(010), with [031] along [101], in 56.4 Å² and 196 atoms; the film is strained by +3.2% and −1.7% in the plane and +0.0% along its normal", "values": {"valence_offset_eV": 1.42, "conduction_offset_eV": -0.78, "work_of_separation_J_per_m2": 1.28, "shortest_distance_across_A": 1.92, "interface_dipole_eV": -1.44, "alignment": "straddling (type I), with the lower conduction edge in LuN and the higher valence edge in LuN"}, "standard_errors": {}, "definitions": {"valence_offset_eV": "The film's valence edge less the substrate's.", "conduction_offset_eV": "The film's conduction edge less the substrate's.", "work_of_separation_J_per_m2": "The energy to part the interface into two relaxed slabs, with the film still strained.", "shortest_distance_across_A": "The shortest distance between an atom of the substrate and one of the film.", "interface_dipole_eV": "How far joining raises the film's levels against the substrate's, from where a common vacuum level puts them."}, "search": ["the learned potential PET-MAD, with D3's dispersion, relaxed 32 placings of 2 pairs of endings, and has a work of separation of 1.42 J/m² for this one", "ZnGeN₂ ends, before relaxing and in one cell of its face, in ZnGeN₂, ZnGeN₂ at 1.7 Å", "LuN ends, before relaxing and in one cell of its face, in LuN, LuN at 2.4 Å"], "other_endings": ["in the same DFT with ZnGeN₂ ending in another arrangement of the same planes, which ranks 0.11 J/m² behind: valence offset +1.57 eV, conduction offset −0.63 eV, dipole −1.25 eV and work of separation 1.22 J/m², with a bare ionisation energy of 6.92 eV for ZnGeN₂ and N–Ge nearest across (its joined cell's furthest atom, of Zn, moved 0.46 Å)"], "bonding": "shortest distance across 1.92 Å (N–Ge, the film's atom first); contacts within 1.17 times their covalent radii and 0.7 Å of both atoms' shortest: N–Ge 1.8 per nm² at 1.92 Å, N–Zn 1.8 per nm² at 2.15 Å, Lu–N 7.1 per nm² at 2.38–2.68 Å, Lu–Zn 1.8 per nm² at 2.88 Å, Lu–Ge 1.8 per nm² at 3.01 Å", "structure": {"cell_A": [[5.182, 5.439, 0.0], [-5.182, 5.439, 0.0], [0.0, 0.0, 56.0]], "symbols": "N Ge Zn N N Zn Ge N N Ge Zn N N Zn Ge N N Ge Zn N N Zn Ge N N Ge Zn N N Zn Ge N N Ge Zn N N Zn Ge N N Ge Zn N N Zn Ge N N Ge Zn N N Zn Ge N N Ge Zn N N Zn Ge N N Ge Zn N N Zn Ge N N Ge Zn N N Zn Ge N N Ge Zn N N Zn Ge N N Ge Zn N N Zn Ge N Lu N Lu N Lu N Lu N Lu N Lu N Lu N Lu N Lu N Lu N Lu N Lu N Lu N Lu N Lu N Lu N Lu N Lu N Lu N Lu N Lu N Lu N Lu N Lu N Lu N Lu N Lu N Lu N Lu N Lu N Lu N Lu N Lu N Lu N Lu N Lu N Lu N Lu N Lu N Lu N Lu N Lu N Lu N Lu N Lu N Lu N Lu N Lu N Lu N Lu N", "substrate_atoms": 96, "positions_from_the_learned_potential_A": [[-2.02, 7.71, 7.39], [-2.68, 6.15, 7.84], [-0.15, 2.15, 7.7], [-4.43, 5.84, 7.67], [3.33, 5.06, 9.04], [2.58, 3.21, 9.09], [0.01, 10.46, 9.14], [0.55, 3.25, 9.25], [-4.63, 5.97, 10.67], [-0.01, 7.75, 10.77], [-2.59, 5.9, 10.81], [-1.87, 7.81, 10.84], [0.73, 3.08, 12.27], [0.0, 4.99, 12.36], [2.59, 3.14, 12.37], [3.15, 4.91, 12.46], [-2.03, 7.63, 13.87], [-2.59, 5.86, 13.97], [0.0, 2.27, 13.97], [-4.45, 5.8, 14.06], [3.32, 5.08, 15.48], [2.6, 3.17, 15.57], [-0.0, 10.46, 15.58], [0.56, 3.25, 15.67], [-4.62, 5.97, 17.08], [-0.0, 7.74, 17.18], [-2.59, 5.89, 17.18], [-1.86, 7.8, 17.27], [0.73, 3.08, 18.69], [0.0, 4.99, 18.78], [2.59, 3.14, 18.79], [3.15, 4.91, 18.88], [-2.03, 7.63, 20.29], [-2.59, 5.85, 20.38], [-0.0, 2.25, 20.37], [-4.45, 5.8, 20.49], [3.31, 5.09, 21.9], [2.58, 3.19, 21.91], [-0.01, 10.49, 22.0], [0.55, 3.23, 22.07], [-4.63, 5.97, 23.55], [0.03, 7.74, 23.57], [-2.64, 5.9, 23.61], [-1.87, 7.79, 23.67], [0.71, 3.34, 25.0], [-0.35, 5.08, 24.86], [2.5, 3.51, 24.8], [3.32, 5.0, 25.24], [-2.02, 2.27, 7.39], [2.5, 6.15, 7.84], [-0.15, 7.59, 7.7], [0.75, 5.84, 7.67], [-1.85, 5.06, 9.04], [-2.6, 3.21, 9.09], [0.01, 5.02, 9.14], [0.55, 8.69, 9.25], [0.55, 5.97, 10.67], [-0.01, 2.31, 10.77], [2.59, 5.9, 10.81], [-1.87, 2.37, 10.84], [0.73, 8.52, 12.27], [0.0, 10.43, 12.36], [-2.59, 3.14, 12.37], [-2.03, 4.91, 12.46], [-2.03, 2.19, 13.87], [2.59, 5.86, 13.97], [0.0, 7.71, 13.97], [0.73, 5.8, 14.06], [-1.86, 5.08, 15.48], [-2.59, 3.17, 15.57], [-0.0, 5.02, 15.58], [0.56, 8.69, 15.67], [0.56, 5.97, 17.08], [-0.0, 2.3, 17.18], [2.6, 5.89, 17.18], [-1.86, 2.36, 17.27], [0.73, 8.52, 18.69], [0.0, 10.43, 18.78], [-2.59, 3.14, 18.79], [-2.03, 4.91, 18.88], [-2.03, 2.19, 20.29], [2.59, 5.86, 20.37], [0.01, 7.72, 20.39], [0.73, 5.81, 20.46], [-1.87, 5.08, 21.9], [-2.58, 3.18, 22.01], [-0.01, 5.0, 21.93], [0.57, 8.72, 22.1], [0.56, 5.98, 23.41], [-0.01, 2.31, 23.62], [2.6, 5.97, 23.6], [-1.84, 2.36, 23.79], [0.78, 8.27, 25.16], [0.06, 10.12, 25.14], [-2.56, 3.16, 25.32], [-2.22, 4.95, 25.32], [1.93, 5.17, 48.61], [-2.22, 8.43, 48.61], [0.89, 7.34, 46.31], [1.93, 5.17, 46.33], [1.93, 5.16, 43.98], [-0.14, 4.08, 43.98], [0.89, 7.34, 41.62], [1.93, 5.16, 41.62], [1.93, 5.16, 39.26], [0.89, 7.34, 39.26], [0.89, 7.34, 36.91], [1.93, 5.16, 36.91], [1.93, 5.16, 34.55], [0.89, 7.34, 34.55], [0.89, 7.34, 32.19], [1.93, 5.16, 32.19], [1.91, 5.19, 29.86], [0.91, 7.37, 29.84], [0.8, 7.33, 27.42], [1.82, 5.16, 27.67], [-0.14, 9.52, 48.61], [0.89, 7.34, 48.61], [4.0, 6.25, 46.31], [-0.14, 9.52, 46.33], [-0.14, 9.52, 43.98], [-2.22, 8.43, 43.98], [4.0, 6.25, 41.62], [-0.14, 9.52, 41.62], [-0.14, 9.52, 39.26], [4.0, 6.25, 39.26], [4.0, 6.25, 36.91], [-0.14, 9.52, 36.91], [-0.14, 9.52, 34.55], [4.0, 6.25, 34.55], [4.0, 6.25, 32.19], [-0.14, 9.52, 32.19], [-0.1, 9.54, 29.84], [3.98, 6.27, 29.83], [3.91, 6.11, 27.41], [-0.1, 9.61, 27.61], [0.89, 1.9, 48.61], [-3.25, 5.17, 48.61], [-0.14, 4.08, 46.31], [0.89, 1.9, 46.33], [0.89, 1.9, 43.98], [4.0, 6.25, 43.98], [-0.14, 4.08, 41.62], [0.89, 1.9, 41.62], [0.89, 1.9, 39.26], [-0.14, 4.08, 39.26], [-0.14, 4.08, 36.91], [0.89, 1.9, 36.91], [0.89, 1.9, 34.55], [-0.14, 4.08, 34.55], [-0.14, 4.08, 32.19], [0.89, 1.9, 32.19], [0.86, 1.88, 29.86], [-0.18, 4.04, 29.82], [-0.04, 3.94, 27.47], [0.94, 1.88, 27.64], [-1.18, 6.25, 48.61], [-0.14, 4.08, 48.61], [-2.22, 8.43, 46.31], [-1.18, 6.26, 46.33], [-1.18, 6.25, 43.98], [-3.25, 5.16, 43.98], [-2.22, 8.43, 41.62], [-1.18, 6.25, 41.62], [-1.18, 6.25, 39.26], [-2.22, 8.43, 39.26], [-2.22, 8.43, 36.91], [-1.18, 6.25, 36.91], [-1.18, 6.25, 34.55], [-2.22, 8.43, 34.55], [-2.22, 8.43, 32.19], [-1.18, 6.25, 32.19], [-1.16, 6.23, 29.86], [-2.21, 8.45, 29.87], [-2.2, 8.45, 27.67], [-1.19, 6.41, 27.65], [-2.22, 2.99, 48.61], [4.0, 6.25, 48.61], [-3.25, 5.16, 46.31], [-2.22, 2.99, 46.33], [-2.22, 2.99, 43.98], [0.89, 7.34, 43.98], [-3.25, 5.16, 41.62], [-2.22, 2.99, 41.62], [-2.22, 2.99, 39.26], [-3.25, 5.16, 39.26], [-3.25, 5.16, 36.91], [-2.22, 2.99, 36.91], [-2.22, 2.99, 34.55], [-3.25, 5.16, 34.55], [-3.25, 5.16, 32.19], [-2.22, 2.99, 32.19], [-2.23, 2.97, 29.85], [-3.22, 5.15, 29.84], [-3.19, 5.35, 27.45], [-2.19, 2.82, 27.19]], "relaxed_positions_A": [[-2.02, 7.71, 7.39], [-2.68, 6.15, 7.84], [-0.15, 2.15, 7.7], [-4.43, 5.84, 7.67], [3.33, 5.06, 9.04], [2.58, 3.21, 9.09], [0.01, 10.46, 9.14], [0.55, 3.25, 9.25], [-4.63, 5.97, 10.67], [-0.01, 7.75, 10.77], [-2.59, 5.9, 10.81], [-1.87, 7.81, 10.84], [0.73, 3.08, 12.27], [0.0, 4.99, 12.36], [2.59, 3.14, 12.37], [3.15, 4.91, 12.46], [-2.03, 7.63, 13.87], [-2.59, 5.86, 13.97], [0.0, 2.27, 13.97], [-4.45, 5.8, 14.06], [3.32, 5.08, 15.48], [2.6, 3.17, 15.57], [-0.0, 10.46, 15.58], [0.56, 3.25, 15.67], [-4.62, 5.97, 17.08], [-0.0, 7.74, 17.18], [-2.59, 5.89, 17.18], [-1.86, 7.8, 17.27], [0.73, 3.08, 18.69], [0.0, 4.99, 18.78], [2.59, 3.14, 18.79], [3.15, 4.91, 18.88], [-2.03, 7.63, 20.29], [-2.6, 5.85, 20.39], [-0.0, 2.25, 20.38], [-4.46, 5.79, 20.49], [3.31, 5.09, 21.9], [2.58, 3.18, 21.92], [-0.01, 10.49, 22.04], [0.55, 3.23, 22.06], [-4.64, 5.97, 23.56], [0.03, 7.74, 23.59], [-2.66, 5.9, 23.63], [-1.86, 7.79, 23.67], [0.69, 3.35, 25.0], [-0.35, 5.1, 24.87], [2.46, 3.54, 24.75], [3.32, 4.99, 25.26], [-2.02, 2.27, 7.39], [2.5, 6.15, 7.84], [-0.15, 7.59, 7.7], [0.75, 5.84, 7.67], [-1.85, 5.06, 9.04], [-2.6, 3.21, 9.09], [0.01, 5.02, 9.14], [0.55, 8.69, 9.25], [0.55, 5.97, 10.67], [-0.01, 2.31, 10.77], [2.59, 5.9, 10.81], [-1.87, 2.37, 10.84], [0.73, 8.52, 12.27], [0.0, 10.43, 12.36], [-2.59, 3.14, 12.37], [-2.03, 4.91, 12.46], [-2.03, 2.19, 13.87], [2.59, 5.86, 13.97], [0.0, 7.71, 13.97], [0.73, 5.8, 14.06], [-1.86, 5.08, 15.48], [-2.59, 3.17, 15.57], [-0.0, 5.02, 15.58], [0.56, 8.69, 15.67], [0.56, 5.97, 17.08], [-0.0, 2.3, 17.18], [2.6, 5.89, 17.18], [-1.86, 2.36, 17.27], [0.73, 8.52, 18.69], [0.0, 10.43, 18.78], [-2.59, 3.14, 18.79], [-2.03, 4.91, 18.88], [-2.03, 2.19, 20.29], [2.59, 5.86, 20.38], [0.01, 7.72, 20.4], [0.73, 5.81, 20.45], [-1.86, 5.08, 21.9], [-2.58, 3.18, 22.04], [-0.01, 5.0, 21.93], [0.57, 8.72, 22.11], [0.58, 5.98, 23.4], [-0.01, 2.3, 23.62], [2.62, 5.98, 23.62], [-1.84, 2.37, 23.79], [0.82, 8.19, 25.18], [0.0, 9.95, 25.44], [-2.54, 3.17, 25.34], [-2.22, 4.96, 25.31], [1.97, 5.2, 48.62], [-2.18, 8.46, 48.62], [0.93, 7.37, 46.32], [1.97, 5.2, 46.34], [1.97, 5.2, 43.99], [-0.11, 4.11, 43.99], [0.93, 7.37, 41.63], [1.97, 5.2, 41.63], [1.97, 5.2, 39.27], [0.93, 7.37, 39.27], [0.93, 7.37, 36.92], [1.97, 5.2, 36.92], [1.97, 5.2, 34.56], [0.93, 7.37, 34.56], [0.93, 7.37, 32.2], [1.97, 5.2, 32.2], [1.96, 5.21, 29.87], [0.95, 7.41, 29.85], [0.85, 7.3, 27.45], [1.83, 5.2, 27.69], [-0.11, 9.55, 48.62], [0.93, 7.38, 48.62], [4.04, 6.29, 46.32], [-0.11, 9.55, 46.34], [-0.11, 9.55, 43.99], [-2.18, 8.46, 43.99], [4.04, 6.29, 41.63], [-0.11, 9.55, 41.63], [-0.11, 9.55, 39.27], [4.04, 6.29, 39.27], [4.04, 6.29, 36.92], [-0.11, 9.55, 36.92], [-0.11, 9.55, 34.56], [4.04, 6.29, 34.56], [4.04, 6.29, 32.2], [-0.11, 9.55, 32.2], [-0.06, 9.56, 29.84], [4.01, 6.3, 29.83], [3.96, 6.19, 27.47], [-0.05, 9.68, 27.57], [0.93, 1.94, 48.62], [-3.21, 5.2, 48.62], [-0.11, 4.11, 46.32], [0.93, 1.94, 46.34], [0.93, 1.93, 43.99], [4.04, 6.29, 43.99], [-0.11, 4.11, 41.63], [0.93, 1.93, 41.63], [0.93, 1.93, 39.27], [-0.11, 4.11, 39.27], [-0.11, 4.11, 36.92], [0.93, 1.93, 36.92], [0.93, 1.93, 34.56], [-0.11, 4.11, 34.56], [-0.11, 4.11, 32.2], [0.93, 1.93, 32.2], [0.9, 1.92, 29.88], [-0.14, 4.06, 29.83], [-0.02, 3.97, 27.5], [0.98, 1.92, 27.66], [-1.14, 6.29, 48.62], [-0.11, 4.11, 48.62], [-2.18, 8.46, 46.32], [-1.14, 6.29, 46.34], [-1.14, 6.29, 43.99], [-3.22, 5.2, 43.99], [-2.18, 8.46, 41.63], [-1.14, 6.29, 41.63], [-1.14, 6.29, 39.27], [-2.18, 8.46, 39.27], [-2.18, 8.46, 36.92], [-1.14, 6.29, 36.92], [-1.14, 6.29, 34.56], [-2.18, 8.46, 34.56], [-2.18, 8.46, 32.2], [-1.14, 6.29, 32.2], [-1.13, 6.26, 29.87], [-2.17, 8.49, 29.87], [-2.17, 8.47, 27.67], [-1.16, 6.45, 27.67], [-2.18, 3.02, 48.62], [4.04, 6.29, 48.62], [-3.21, 5.2, 46.32], [-2.18, 3.03, 46.34], [-2.18, 3.02, 43.99], [0.93, 7.37, 43.99], [-3.22, 5.2, 41.63], [-2.18, 3.02, 41.63], [-2.18, 3.02, 39.27], [-3.22, 5.2, 39.27], [-3.22, 5.2, 36.92], [-2.18, 3.02, 36.92], [-2.18, 3.02, 34.56], [-3.22, 5.2, 34.56], [-3.22, 5.2, 32.2], [-2.18, 3.02, 32.2], [-2.2, 3.02, 29.87], [-3.18, 5.17, 29.85], [-3.14, 5.39, 27.46], [-2.15, 2.85, 27.2]], "largest_force_eV_per_A": 0.067}, "run_times": ["structure search with the learned potential PET-MAD and D3 (196 atoms): 500 s on 16 vCPUs (AMD EPYC).", "r²SCAN+rVV10 potentials and edges of a bulk crystal in our DFT code (16 atoms): 10 s on 16 vCPUs (AMD EPYC).", "HSE06 band edges of a bulk crystal in our DFT code (16 atoms): 16 s on 16 vCPUs (AMD EPYC).", "r²SCAN+rVV10 potentials and edges of a bulk crystal in our DFT code (2 atoms): 7 s on 16 vCPUs (AMD EPYC).", "HSE06 band edges of a bulk crystal in our DFT code (2 atoms): 9 s on 16 vCPUs (AMD EPYC).", "r²SCAN+rVV10 relaxation of a slab in our DFT code, 5 runs (100 to 196 atoms): 209 to 7,226 s each on 16 vCPUs (AMD EPYC, Intel Xeon).", "r²SCAN+rVV10 single point of a slab in our DFT code, 3 runs (100 to 196 atoms): 424 to 10,062 s each on 16 vCPUs (AMD EPYC, Intel Xeon).", "r²SCAN+rVV10 relaxation of a slab in our DFT code, 2 runs (96 atoms): 32 to 33 s each on 16 vCPUs (AMD EPYC).", "r²SCAN+rVV10 single point of a slab in our DFT code, 2 runs (96 atoms): 50 to 69 s each on 16 vCPUs (AMD EPYC)."]}